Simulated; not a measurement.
{"property": "nucleation of a metal on a surface: a small cluster, flat against heaped", "metal": "Pd", "atoms": 2, "substrate": "monolayer 1T-HfS₂", "series": ["Pd clusters on monolayer 1T-HfS₂, by the number of atoms", "Clusters of 2 atoms on monolayer 1T-HfS₂, by the metal", "Clusters of 2 Pd atoms, by the substrate"], "slab": "It's one free-standing layer. Its cell has 48 atoms.", "method": "Plane-wave PAW DFT, with a dipole correction, a 2×2 k-mesh and 0.03 eV of Gaussian smearing, from which the energies are extrapolated to none. r²SCAN+rVV10 (cutoff 450 eV) chose the structures. PBEsol (420 eV) and rev-vdW-DF2 (420 eV) relaxed those again wherever they give a value, with no wider search. Each of these has its own lattice constant. HSE06+D3(BJ) (420 eV) gives single points on r²SCAN+rVV10's structures. In the DFT code each final energy had a search for lower electronic states with collinear spins, which doesn't try every magnetic order. There is no spin–orbit, zero-point or thermal term, and no vibrations were calculated. The free atom is in each method's lowest state, which needn't be the real atom's.", "search": "The learned potentials PET-MAD-S v1.6.0 and PET-OMat-S v1.0.0 (with D3) and a third one relaxed 382 random, grown and altered starts, and any that split or came within 4.3 Å of its periodic image was dropped. r²SCAN+rVV10 at 450 eV on a 1×1 k-mesh shifted off Γ began to relax 8 of their low structures, and went on with 3, of which 3 had the full settings. A potential also chose some of the relaxations' steps, but every structure here ends on DFT's own forces (at most 0.06 eV/Å, or 0.08 in the other relaxed methods).", "definitions": "A cluster is heaped if an atom sits on top of others, or stands over 1.2 Å above one and clearly further from the slab, so an upright one counts. Any other is called flat, and can be tilted, puckered or even three-dimensional. Either may be a saddle. One under which a bond of the slab has parted counts apart, as reacted. Reactions, alloying and defects weren't searched for. But for their difference, the energies are of the lower of flat and heaped, and a positive binding is a gain.", "known_errors": "This method missed our own marks against measurements. In r²SCAN+rVV10, dimers' binding on metals had a median error of 47% (0.09 eV; always guessing the measured median gives 34%), too strong in 6 of 14, with the right sign in 10 of 11 changes over 0.1 eV. Lone atoms' binding, nearly all on metals, had a median error of 26% (0.53 eV; always guessing the measured median gives 15%), too strong in 21 of 26, with the right sign in 48 of 62 changes over 0.1 eV. Whether the flat cluster of six is the lower gave the observed wetting in 50 of 59 pairs, and wrongly said 'wets' in 9 and 'does not wet' in 0, while guessing that metals alone are wetted gets 50. No nitride, silica or passivated face was among these. A search of twice the effort from another seed, on 25 random pairs of this sort, ended over 0.1 eV lower for 8 of 129 structures and as much higher for 1 (by at most 1.2 eV, or 11% of that one's binding against free atoms). It found 6 forms that the first hadn't, and missed 3. With a denser mesh (and a metal one layer thicker) or a wider sheet, the binding per atom of 12 clusters of four against free atoms moved by at most 0.09 eV (2%). Heaped less flat moved by at most 0.11 eV (10% of its mean size), but for one case whose new search missed the lowest heap, by 2.0 eV.", "doubts": ["Bulk Pd is magnetic in r²SCAN+rVV10, which the real metal isn't.", "Some of these results are doubtful; see the notes after them."], "energies_eV": {"binding per atom, against lone adatoms": {"r²SCAN+rVV10": -0.28, "PBEsol": -0.38, "rev-vdW-DF2": -0.29, "HSE06+D3(BJ)": -0.29}, "binding of the last atom, against a lone adatom": {"r²SCAN+rVV10": -0.57, "PBEsol": -0.77, "rev-vdW-DF2": -0.58, "HSE06+D3(BJ)": -0.58}, "energy per atom over the bulk metal": {"r²SCAN+rVV10": 1.05, "PBEsol": 0.79, "rev-vdW-DF2": 0.91}, "binding per atom, against free atoms": {"r²SCAN+rVV10": 3.39, "PBEsol": 3.66, "rev-vdW-DF2": 3.11, "HSE06+D3(BJ)": 2.98}}, "agreement_on_the_sign": {"binding per atom, against lone adatoms": "all 4 methods agree"}, "forms_not_found": {"heaped": "The potentials' search gave no heaped structure, so DFT tried none."}, "reacted_over_the_lowest_intact_in_r²SCAN+rVV10_eV": -0.27, "structures_in_r²SCAN+rVV10": {"surface_cell_ang": [[14.53, 0.0], [7.27, 12.59]], "flat": {"shape": "a line", "raised_atoms": 0, "distances_between_neighbours_ang": [2.75], "each_atom's_nearest_in_the_slab_ang": ["S 2.33, S 2.37, S 2.45", "S 2.32, S 2.32, Hf 2.63"], "heights_over_the_clean_slab's_highest_atom_but_H_ang": [0.76, 1.23], "largest_move_of_a_slab_atom_but_H_ang": 0.34, "bader_charge_e": 0.05, "atoms'_Hirshfeld_moments_muB": [0.0, 0.0], "moment_of_the_cell_muB": 0.0, "highest_filled_and_lowest_empty_level_on_the_mesh_from_the_vacuum_eV": [-5.73, -4.74], "binding_within_the_cluster_lifted_off_and_frozen_eV": 1.28, "binding_of_that_frozen_cluster_to_the_slab_eV": 5.49, "distance_to_its_periodic_image_ang": 11.9, "atoms_from_its_middle_ang": ["Pd 1.32 -0.31 -0.23", "Pd -1.32 0.31 0.23"], "nearest_slab_atoms_ang": ["S -2.52 1.93 -0.91", "S -0.66 -1.65 -0.82", "S 3.24 -1.45 -0.91", "S 1.30 1.97 -0.88", "Hf -0.55 0.74 -2.25", "Hf 3.07 0.73 -2.31", "Hf 1.27 -2.41 -2.28"]}, "reacted": {"shape": "a line", "distances_between_neighbours_ang": [2.99], "each_atom's_nearest_in_the_slab_ang": ["S 2.33, S 2.35, S 2.57", "S 2.33, S 2.35, S 2.57"], "heights_over_the_clean_slab's_highest_atom_but_H_ang": [0.6, 0.6], "slab_bonds_parted": {"Hf–S": 1}, "largest_move_of_a_slab_atom_but_H_ang": 0.84, "bader_charge_e": -0.12, "atoms'_Hirshfeld_moments_muB": [0.0, 0.0], "moment_of_the_cell_muB": 0.0, "highest_filled_and_lowest_empty_level_on_the_mesh_from_the_vacuum_eV": [-5.59, -4.86], "distance_to_its_periodic_image_ang": 11.5, "atoms_from_its_middle_ang": ["Pd -0.75 -1.29 0.00", "Pd 0.75 1.29 0.00"], "nearest_slab_atoms_ang": ["S 1.02 -2.70 -0.56", "S 2.85 0.46 -0.56", "S -1.56 0.90 -0.10", "S 0.86 3.81 -0.50", "S -2.87 -2.66 -0.50", "Hf 0.97 -0.56 -2.06", "Hf -1.01 2.66 -1.87", "Hf -2.81 -0.46 -1.87", "Hf 2.64 2.63 -1.91", "Hf -0.95 -3.61 -1.91", "S 0.79 1.59 -3.36", "S -0.98 -1.49 -3.36"]}}, "states_in_HSE06+D3(BJ)": {"flat": {"moment_of_the_cell_muB": 0.0, "highest_filled_and_lowest_empty_level_on_the_mesh_from_the_vacuum_eV": [-6.09, -4.58]}, "clean slab": {"band_edges_from_the_vacuum_on_a_3x3_mesh_through_Gamma_eV": [-7.02, -4.89]}}, "lone_adatom": {"binding_against_the_free_atom_eV": {"r²SCAN+rVV10": 3.67, "PBEsol": 4.04, "rev-vdW-DF2": 3.4, "HSE06+D3(BJ)": 3.28}, "in_r²SCAN+rVV10": {"each_atom's_nearest_in_the_slab_ang": ["S 2.35, S 2.35, S 2.35"], "heights_over_the_clean_slab's_highest_atom_but_H_ang": [0.69], "largest_move_of_a_slab_atom_but_H_ang": 0.19, "bader_charge_e": 0.02, "atoms'_Hirshfeld_moments_muB": [0.0], "moment_of_the_cell_muB": 0.0, "highest_filled_and_lowest_empty_level_on_the_mesh_from_the_vacuum_eV": [-6.26, -4.9]}}, "free_atom's_unpaired_electrons": {"r²SCAN+rVV10": 0.0, "PBEsol": 0.0, "rev-vdW-DF2": 0.0, "HSE06+D3(BJ)": 0.0}, "bulk_metal_cohesive_energy_eV": {"r²SCAN+rVV10": 4.44, "PBEsol": 4.44, "rev-vdW-DF2": 4.02}, "clean_slab_in_r²SCAN+rVV10": {"band_edges_from_the_vacuum_on_a_3x3_mesh_through_Gamma_eV": [-6.71, -5.08]}, "notes_on_the_results": {"doubts": ["With 2 Pd a reacted structure lies lower in r²SCAN+rVV10, so the intact ones that the energies use are only metastable."]}, "run_times": ["relaxations with a learned potential, and not DFT, 5 runs (49 to 50 atoms): 2 to 9 s each on one shared H100.", "search for a cluster's structures on the learned potential PET-MAD-S v1.6.0, 2 runs (49 to 50 atoms): 74 to 230 s each on 8 vCPUs (AMD EPYC, Intel Xeon).", "search for a cluster's structures on the learned potential PET-OMat-S v1.0.0, 2 runs (49 to 50 atoms): 110 to 335 s each on 8 vCPUs (AMD EPYC).", "r²SCAN+rVV10 points of a first look at a cluster, in the DFT code, 6 runs (49 to 50 atoms): 12 to 25 s each on one H100.", "r²SCAN+rVV10 points of a first look at a cluster (first steps chosen on PET-MAD-S v1.6.0, corrected to them), in the DFT code, 5 runs (49 to 50 atoms): 19 to 25 s each on one H100.", "r²SCAN+rVV10 points of a first look at a cluster (first steps chosen on PET-OMat-S v1.0.0, corrected to them), in the DFT code, 4 runs (49 to 50 atoms): 17 to 23 s each on one H100.", "r²SCAN+rVV10 points that relax a cluster, in the DFT code, 2 runs (50 atoms): 8 s each on one H100.", "r²SCAN+rVV10 points that relax a cluster, with the search for lower states, in the DFT code, 3 runs (49 to 50 atoms): 17 to 28 s each on one H100.", "r²SCAN+rVV10 points that relax a cluster, with the search for lower states (first steps chosen on PET-OMat-S v1.0.0, corrected to them), in the DFT code (50 atoms): 30 s on one H100.", "PBEsol points that relax a cluster, with the search for lower states, in the DFT code, 2 runs (49 to 50 atoms): 14 to 16 s each on one H100.", "rev-vdW-DF2 points that relax a cluster, with the search for lower states, in the DFT code, 2 runs (49 to 50 atoms): 16 to 17 s each on one H100.", "HSE06+D3(BJ) single point of a cluster on its slab, with the search for lower states, in the DFT code, 2 runs (49 to 50 atoms): 38 s each on one H100.", "r²SCAN+rVV10 single points of a cluster lifted off its slab, with the search for lower states, in the DFT code (2 atoms): 9 s on one H100.", "r²SCAN+rVV10 scan of a sheet's lattice constant in the DFT code (3 atoms): 15 s on 8 vCPUs (AMD EPYC).", "r²SCAN+rVV10 relaxation of a clean slab (48 atoms): 117 s on 16 vCPUs (AMD EPYC).", "test of whether clusters break a slab's bonds, on the learned potential PET-MAD-S v1.6.0 (52 atoms): 121 s on 4 vCPUs (AMD EPYC).", "test of whether clusters break a slab's bonds, on the learned potential PET-OMat-S v1.0.0 (52 atoms): 110 s on 4 vCPUs (AMD EPYC).", "drawing of a cluster's random starts, 14 runs (49 to 54 atoms): 2 to 5 s each on 4 vCPUs (AMD EPYC, Intel Xeon).", "r²SCAN+rVV10 points that relax a cluster (first steps chosen on PET-MAD-S v1.6.0, corrected to them), in the DFT code (49 atoms): 19 s on one H100.", "PBEsol scan of a sheet's lattice constant in the DFT code (3 atoms): 12 s on 8 vCPUs (AMD EPYC).", "PBEsol relaxation of a clean slab, 2 runs (48 atoms): 10 to 64 s each on 16 vCPUs (AMD EPYC).", "rev-vdW-DF2 scan of a sheet's lattice constant in the DFT code (3 atoms): 22 s on 8 vCPUs (AMD EPYC).", "rev-vdW-DF2 relaxation of a clean slab, 2 runs (48 atoms): 16 to 144 s each on 16 vCPUs (AMD EPYC).", "r²SCAN+rVV10 single point of a clean slab, with the search for lower states, in the DFT code (48 atoms): 104 s on 16 vCPUs (AMD EPYC).", "r²SCAN+rVV10 states of a free atom in the DFT code (1 atoms): 108 s on 8 vCPUs (AMD EPYC).", "r²SCAN+rVV10 relaxation of a bulk metal in the DFT code (1 atoms): 9 s on 8 vCPUs (AMD EPYC).", "r²SCAN+rVV10 single point of a clean slab, for its band edges, in the DFT code (48 atoms): 10 s on one H200.", "PBEsol single point of a clean slab, with the search for lower states, in the DFT code (48 atoms): 49 s on 16 vCPUs (AMD EPYC).", "PBEsol states of a free atom in the DFT code (1 atoms): 14 s on 8 vCPUs (AMD EPYC).", "PBEsol relaxation of a bulk metal in the DFT code (1 atoms): 7 s on 8 vCPUs (AMD EPYC).", "rev-vdW-DF2 single point of a clean slab, with the search for lower states, in the DFT code (48 atoms): 61 s on 16 vCPUs (AMD EPYC).", "rev-vdW-DF2 states of a free atom in the DFT code (1 atoms): 28 s on 8 vCPUs (AMD EPYC).", "rev-vdW-DF2 relaxation of a bulk metal in the DFT code (1 atoms): 9 s on 8 vCPUs (AMD EPYC).", "HSE06+D3(BJ) single point of a clean slab, with the search for lower states, in the DFT code (48 atoms): 37 s on one H200.", "HSE06+D3(BJ) states of a free atom in the DFT code (1 atoms): 29 s on 8 vCPUs (AMD EPYC).", "HSE06+D3(BJ) single point of a clean slab, for its band edges, in the DFT code (48 atoms): 12 s on one H200."]}